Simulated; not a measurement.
{"formula": "TiIrCu", "space_group": "Cmcm", "property": "Bader charges", "method": {"name": "r²SCAN, with Bader's analysis of the density", "program": "our DFT code", "known_error": "In our tests on over 100 crystals, our DFT code's and VASP's mean charges of an element differed by 0.01 e in the median, and by about 0.3 e at most, in perchlorates, where our DFT code's match a calculation with all the electrons."}, "notes": ["A Bader charge is not an oxidation state: in a salt it's usually smaller, and in an alloy it also counts how the atoms share the space.", "Our own script averages the atoms' charges, and gives any maximum of the density on a bond between two like atoms of a non-metal or metalloid to those atoms.", "Electrons between the atoms, as in an electride, count as an atom's unless the density has a maximum there.", "The values leave out spin–orbit coupling."], "values": {"mean_charges_e": {"Ti": 1.55, "Ir": -1.52, "Cu": -0.03}, "mean_basin_volumes_Å3": {"Ti": 9.6, "Ir": 21.6, "Cu": 12.2}}, "structure": {"cell": {"a": 4.185, "b": 8.541, "c": 4.855}, "sites": [["Ti", "4c", 0, 0.2876, 0.25], ["Ir", "4c", 0, 0.6058, 0.25], ["Cu", "4a", 0, 0, 0]], "relaxed_in": "r²SCAN", "starting_structure": "a guess, made by putting other elements into a known structure and scaling its cell"}, "ground_state": {"method": "r²SCAN", "program": "our DFT code", "energy_above_hull_meV_per_atom": 99, "magnetic_order": "none"}, "run_times": {"this_property": ["Our DFT code, r²SCAN single point with Bader charges (6 atoms, 960 k-points): 28 s on 4 vCPUs (AMD EPYC)."]}}